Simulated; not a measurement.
{"formula": "LaAgAl2", "space_group": "R-3m", "property": "orbital make-up of the electronic states", "method": {"name": "r²SCAN, with Löwdin's projections of the states", "program": "our DFT code", "known_error": "In our tests on 61 crystals, our DFT code and VASP agreed within 0.05 eV on a centre and 1 point on a share nine times in ten, but another choice of orbitals often changes a share by 10 to 60% of itself, and typically moves a centre by 0.1 eV, or by 0.3 for an early metal's d and 0.7 for a metal's p."}, "notes": ["Our DFT code projects the states on free atoms' orbitals, made orthogonal by Löwdin's method, and our own script averages over energy, so counts and shares are approximate.", "A shell's centre is the mean energy of the middle 80% of its filled states, over all its element's atoms, and its marks are the means around their 10% and 90% points. Its count includes its share of the bonds, so a formally empty shell has one too.", "Energies are from the Fermi level, and states are counted down to −12 eV, or −17 for La 5d and Al 3p. A shell may have gaps between its marks, so its centre is a mean and needn't be a level. Weight in a distant band can pull a mark far out, and the centre too.", "Densities of states are of both spins, and are converged to about 5%, except beside narrow peaks and in dips. Those at the Fermi level are averaged over about 0.1 eV, so beside a steep edge they take in its tail.", "The rest of the states lies in shells that aren't named, such as most elements' outer s, or in no orbital, as between the atoms. Most metals' empty p shells aren't projected on, so their neighbours' counts and shares take in part of that weight.", "The d shell of La is wide enough to take in part of the neighbours' states, so its weight in the filled states and at the Fermi level can be too high.", "The f shell of La is empty in the free atom, so its count is mixed in from other states, and its weight in the filled states and at the Fermi level depends much on the projection."], "structure": {"cell": {"a": 5.7, "c": 27.177}, "sites": [["La", "3a", 0, 0, 0], ["La", "6c", 0, 0, 0.1426], ["Ag", "3b", 0, 0, 0.5], ["Ag", "6c", 0, 0, 0.3354], ["Al", "18h", 0.1642, 0.8358, 0.2521]], "relaxed_in": "r²SCAN", "starting_structure": "a guess, made by putting other elements into another crystal's structure, and relaxing or resizing it with learned potentials"}, "values": {"filled_shells": {"La 5d": {"electrons_per_atom": 2.4, "centre_eV": -1.96, "lower_mark_eV": -5.9, "upper_mark_eV": -0.3}, "La 4f": {"electrons_per_atom": 0.1, "centre_eV": -1.44, "lower_mark_eV": -5.0, "upper_mark_eV": -0.2}, "Ag 4d": {"electrons_per_atom": 9.7, "centre_eV": -5.48, "lower_mark_eV": -6.3, "upper_mark_eV": -4.5}, "Al 3p": {"electrons_per_atom": 2.3, "centre_eV": -2.8, "lower_mark_eV": -6.8, "upper_mark_eV": -0.6}}, "states_at_the_fermi_level_per_eV_per_atom": 0.51, "mean_states_per_eV_per_atom_in_ranges_from_the_fermi_level": {"−1.5 to 0 eV": 0.56, "−0.3 to 0 eV": 0.5, "0 to 0.3 eV": 0.57, "0 to 1.5 eV": 0.47}, "shares_at_the_fermi_level_percent": {"La 5d": 45, "Al 3p": 33, "La 4f": 4, "Ag 4d": 3, "the rest": 14}, "states_at_the_fermi_level_per_eV_per_atom_of_its_element": {"La 5d": 0.93, "La 4f": 0.081, "Ag 4d": 0.068, "Al 3p": 0.34}}, "ground_state": {"method": "r²SCAN", "program": "our DFT code", "energy_above_hull_meV_per_atom": 17, "magnetic_order": "none"}, "notes_on_the_results": {"notes": ["Within 1.5 eV of the Fermi level the density of states, per eV and atom and averaged over about 0.1 eV, is highest (1.04) at the upper end of that range. Within 1.5 eV of the Fermi level it is lowest (0.18) at +0.85 eV."]}, "run_times": {"this_property": ["Our DFT code, r²SCAN single point with density of states (12 atoms, 8×8×8 k-mesh, 14×14×14 k-mesh for the density of states): 36 s on 16 vCPUs (AMD EPYC)."]}}